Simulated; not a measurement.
{"formula": "Zr5Mn4Ga", "space_group": "Pmmm", "property": "Bader charges", "method": {"name": "r²SCAN, with Bader's analysis of the density", "program": "our DFT code", "known_error": "In our tests on over 100 crystals, our DFT code's and VASP's mean charges of an element differed by 0.01 e in the median, and by about 0.3 e at most, in perchlorates, where our DFT code's match a calculation with all the electrons."}, "notes": ["Sites are numbered by element in the order of the structure's list, and are given only where an element's atoms differ by 0.05 e or more.", "A Bader charge is not an oxidation state: in a salt it's usually smaller, and in an alloy it also counts how the atoms share the space.", "Our own script averages the atoms' charges, and gives any maximum of the density on a bond between two like atoms of a non-metal or metalloid to those atoms.", "Electrons between the atoms, as in an electride, count as an atom's unless the density has a maximum there.", "The remaining notes are on the crystal's structure and ground state.", "r²SCAN can give a metal moments that are too large, or that the real one lacks, and can choose the wrong order.", "r²SCAN's large moments on Mn made several metals' volumes over 5% too large in our tests."], "caution": "The crystal's structure or ground state is in some doubt; see the notes after the results.", "values": {"mean_charges_e": {"Zr": 0.78, "Mn": -0.68, "Ga": -1.2}, "charges_of_unlike_sites_e": {"Zr1": 0.7, "Zr2": 0.75, "Zr3": 0.86}, "mean_basin_volumes_Å3": {"Zr": 17.7, "Mn": 19.4, "Ga": 22.0}}, "structure": {"cell": {"a": 3.087, "b": 4.009, "c": 15.197}, "sites": [["Zr", "1a", 0, 0, 0], ["Zr", "2q", 0, 0, 0.1997], ["Zr", "2q", 0, 0, 0.4008], ["Mn", "2t", 0.5, 0.5, 0.1006], ["Mn", "2t", 0.5, 0.5, 0.2953], ["Ga", "1h", 0.5, 0.5, 0.5]], "relaxed_in": "r²SCAN", "starting_structure": "a guess, made by putting other elements into a known structure and scaling its cell"}, "ground_state": {"method": "r²SCAN", "program": "our DFT code", "energy_above_hull_meV_per_atom": 132, "magnetic_order": "antiferromagnetic"}, "notes_on_the_results": {"notes": ["The remaining notes are on the crystal's structure and ground state.", "The crystal's relaxation began in space group P4/mmm with 10 atoms in the primitive cell, and didn't keep that symmetry.", "Against the structure on which the magnetic orders were first compared, the lowest one's relaxation strains the crystal by up to 14.8%."]}, "run_times": {"this_property": ["Our DFT code, r²SCAN single point with Bader charges (20 atoms, 240 k-points, spin-polarised): 87 s on 16 vCPUs (AMD EPYC)."]}}